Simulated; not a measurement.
{"formula": "Sr2Mn12P7", "space_group": "P-6", "property": "Bader charges", "method": {"name": "r²SCAN, with Bader's analysis of the density", "program": "our DFT code", "known_error": "In our tests on over 100 crystals, our DFT code's and VASP's mean charges of an element differed by 0.01 e in the median, and by about 0.3 e at most, in perchlorates, where our DFT code's match a calculation with all the electrons."}, "notes": ["Sites are numbered by element in the order of the structure's list, and are given only where an element's atoms differ by 0.05 e or more.", "A Bader charge is not an oxidation state: in a salt it's usually smaller, and in an alloy it also counts how the atoms share the space.", "Our own script averages the atoms' charges, and gives any maximum of the density on a bond between two like atoms of a non-metal or metalloid to those atoms.", "Electrons between the atoms, as in an electride, count as an atom's unless the density has a maximum there.", "The remaining notes are on the crystal's structure and ground state.", "r²SCAN can give a metal moments that are too large, or that the real one lacks, and can choose the wrong order.", "r²SCAN's large moments on Mn made several metals' volumes over 5% too large in our tests."], "values": {"mean_charges_e": {"Sr": 1.32, "Mn": 0.63, "P": -1.45}, "charges_of_unlike_sites_e": {"Mn1": 0.58, "Mn2": 0.55, "Mn3": 0.55, "Mn4": 0.82, "P1": -1.37, "P2": -1.44, "P3": -1.48}, "mean_basin_volumes_Å3": {"Sr": 16.3, "Mn": 12.1, "P": 20.0}}, "structure": {"cell": {"a": 9.706, "c": 3.903}, "sites": [["Sr", "1a", 0, 0, 0], ["Sr", "1d", "1/3", "2/3", 0.5], ["Mn", "3j", 0.0887, 0.3812, 0], ["Mn", "3j", 0.3899, 0.214, 0], ["Mn", "3k", 0.0503, 0.7638, 0.5], ["Mn", "3k", 0.5443, 0.1088, 0.5], ["P", "1e", "2/3", "1/3", 0], ["P", "3j", 0.0779, 0.6312, 0], ["P", "3k", 0.2603, 0.0445, 0.5]], "relaxed_in": "r²SCAN", "starting_structure": "a guess, made by putting other elements into a known structure and scaling its cell"}, "ground_state": {"method": "r²SCAN", "program": "our DFT code", "energy_above_hull_meV_per_atom": 70, "magnetic_order": "ferrimagnetic"}, "run_times": {"this_property": ["Our DFT code, r²SCAN single point with Bader charges (21 atoms, 504 k-points, spin-polarised): 3.6 min on 16 vCPUs (Intel Xeon)."]}}